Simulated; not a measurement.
{"material": "Pm-3m RbHgF₃(110) on Pm-3m ScF₃(110)", "family": "junctions of semiconductors and insulators", "design": {"substrate": "ScF3", "film": "RbHgF3", "fit": 1}, "method": "One abrupt interface between two stoichiometric slabs in vacuum, at 0 K, with the film strained to the substrate. Indices are on the axes of each space group's standard setting. Each crystal was relaxed beforehand in r²SCAN+rVV10 in VASP. The learned potential PET-MAD ranked its faces and endings, and with D3 chose the arrangement, and but for magnetic metals and some other magnets set the film's thinning and inner displacements and each slab's far face, which DFT holds as they are. r²SCAN+rVV10 in our DFT code (PAW, 480 eV, dipole correction) relaxed up to 6 Å on each side of the interface, and the same atoms of each slab alone, for up to three pairs of endings. The values are those of the pair with the highest work of separation less the cost of its two cuts, which is the potential's less what the bare slabs gain in DFT. Band edges are those of the unstrained bulk crystals in HSE06, plus any spin–orbit shift from r²SCAN in VASP, lined up by the atoms' potentials in each slab's middle, and followed to the interface along any field there.", "check_against_measurements": {"summary": "The valence offsets were compared with published measurements on 103 pairs, whatever face was measured, and the conduction offsets on 40, many of them derived from measured gaps. They were 0.91 and 0.93 eV off (root mean square). Half of the valence offsets were within 0.38 eV, but 19 missed by over 1 eV, and the worst by 3.9 eV. Sorted afterwards, those with a face that is said to be made neutral by a partly filled plane, or with a warning of a field, did no better than predicting no change, and those with a gap of over 6 eV were about 1.2 eV off. The work and the dipole are unchecked. About a fifth of the library was added after this comparison: most of its magnets, ordered alloys and semimetals, every crystal of over 24 atoms, and those with Pr, Nd or a noble gas.", "properties": {"valence offset": {"bar": "missed, with a mean error in a change of 0.92 eV, against a bar of 0.35 and 1.76 for predicting no change", "least_change_taken_as_resolved": "0.95 eV"}, "conduction offset": {"bar": "missed, with a mean error in a change of 0.70 eV, against a bar of 0.35 and 1.42 for predicting no change", "least_change_taken_as_resolved": "0.95 eV"}}}, "warnings": ["Nothing tests how far the two crystals would react in time, or whether this interface could be grown. Other faces, endings or oxygen contents can give very different values."], "caution": "Some of these results are doubtful; see the notes after them.", "substrate": {"formula": "ScF3", "space_group": "Pm-3m", "lattice_lengths_A": [4.032, 4.032, 4.032], "face": "(110)", "cells_in_the_ending": 1, "outer_planes_before_relaxing": "F, ScF at 1.4 Å, F₂ at 2.9 Å (the cut goes through a plane of F₂, and leaves it partly filled, with F)", "on_the_relaxed_bare_face": "each element's outermost atom lies at a depth of 0.0 Å for F and 1.8 Å for Sc", "hse06_gap_eV": 8.79, "r2scan_rvv10_gap_without_spin_orbit_coupling_eV": 6.98, "spin_orbit_coupling_included": false, "bare_ionisation_energy_eV": 12.96, "bare_electron_affinity_eV": 4.17}, "film": {"formula": "RbHgF3", "space_group": "Pm-3m", "lattice_lengths_A": [4.53, 4.53, 4.53], "face": "(110)", "cells_in_the_ending": 1, "outer_planes_before_relaxing": "F, RbHgF at 1.6 Å (the cut goes through a plane of F₂, and leaves it partly filled, with F)", "on_the_relaxed_bare_face": "each element's outermost atom lies at a depth of 0.0 Å for F, 1.1 Å for Hg and 1.2 Å for Rb", "note": "The lattice lengths are the unstrained crystal's, and the bare levels the strained film's.", "hse06_gap_eV": 2.22, "r2scan_rvv10_gap_without_spin_orbit_coupling_eV": 1.08, "spin_orbit_coupling_included": true, "bare_ionisation_energy_eV": 7.26, "bare_electron_affinity_eV": 5.04}, "fit": "3 cells of RbHgF₃(110) on 4 of ScF₃(110), with [1-11] along [001], in 91.9 Å² and 217 atoms; the film is strained by +2.8% and +2.8% in the plane and −3.3% along its normal", "values": {"valence_offset_eV": 3.01, "conduction_offset_eV": -3.56, "work_of_separation_J_per_m2": 1.11, "shortest_distance_across_A": 2.01, "interface_dipole_eV": -2.69, "alignment": "straddling (type I), with the lower conduction edge in RbHgF₃ and the higher valence edge in RbHgF₃"}, "standard_errors": {}, "definitions": {"valence_offset_eV": "The film's valence edge less the substrate's.", "conduction_offset_eV": "The film's conduction edge less the substrate's.", "work_of_separation_J_per_m2": "The energy to part the interface into two relaxed slabs, with the film still strained.", "shortest_distance_across_A": "The shortest distance between an atom of the substrate and one of the film.", "interface_dipole_eV": "How far joining raises the film's levels against the substrate's, from where a common vacuum level puts them."}, "search": ["the learned potential PET-MAD, with D3's dispersion, relaxed 32 placings, and has a work of separation of 1.07 J/m² for this one", "ScF₃ ends, before relaxing and in one cell of its face, in F, ScF at 1.4 Å, F₂ at 2.9 Å (the cut goes through a plane of F₂, and leaves it partly filled, with F)", "RbHgF₃ ends, before relaxing and in one cell of its face, in F, RbHgF at 1.6 Å (the cut goes through a plane of F₂, and leaves it partly filled, with F)"], "other_endings": [], "bonding": "shortest distance across 2.01 Å (F–Sc, the film's atom first); contacts within 1.17 times their covalent radii and 0.7 Å of both atoms' shortest: F–Sc 4.4 per nm² at 2.01–2.02 Å, Rb–F 7.6 per nm² at 2.61–3.11 Å", "structure": {"cell_A": [[8.063, 0.0, 0.0], [0.0, 11.403, 0.0], [0.0, 0.0, 56.0]], "symbols": "F Sc F F F Sc F F F Sc F F F Sc F F F Sc F F F Sc F F F Sc F F F Sc F F F Sc F F F Sc F F F Sc F F F Sc F F F Sc F F F Sc F F F Sc F F F Sc F F F Sc F F F Sc F F F Sc F F F Sc F F F Sc F F F Sc F F F Sc F F F Sc F F F Sc F F F Sc F F F Sc F F F Sc F F F Rb Hg F F F Rb Hg F F F Rb Hg F F F Rb Hg F F F Rb Hg F F F Rb Hg F F F Rb Hg F F F Rb Hg F F F Rb Hg F F F Rb Hg F F F Rb Hg F F F Rb Hg F F F Rb Hg F F F Rb Hg F F F Rb Hg F F F Rb Hg F F F Rb Hg F F F Rb Hg F F F Rb Hg F F F Rb Hg F F F Rb Hg F F", "substrate_atoms": 112, "positions_from_the_learned_potential_A": [[8.06, 0.72, 7.38], [0.01, 0.01, 9.07], [2.02, 11.17, 9.1], [8.06, 4.08, 10.3], [0.0, 1.38, 10.47], [0.0, 2.85, 11.86], [2.02, 2.85, 11.88], [0.0, 1.43, 13.27], [0.0, 4.28, 13.27], [0.0, 0.0, 14.7], [2.02, 0.0, 14.7], [0.0, 4.28, 16.13], [0.0, 1.43, 16.13], [0.0, 2.85, 17.55], [2.02, 2.85, 17.55], [0.0, 1.43, 18.98], [0.0, 4.28, 18.98], [0.0, 0.0, 20.4], [2.02, 0.0, 20.4], [0.0, 4.28, 21.83], [0.0, 1.43, 21.83], [8.06, 2.84, 23.24], [2.01, 2.96, 23.25], [0.2, 1.4, 24.66], [7.76, 4.21, 24.66], [0.14, 0.05, 26.15], [2.14, 10.99, 26.19], [0.65, 1.43, 27.49], [8.06, 6.42, 7.38], [0.01, 5.71, 9.07], [2.02, 5.47, 9.1], [8.06, 9.79, 10.3], [0.0, 7.08, 10.47], [0.0, 8.56, 11.86], [2.02, 8.55, 11.88], [0.0, 7.13, 13.27], [0.0, 9.98, 13.27], [0.0, 5.7, 14.7], [2.02, 5.7, 14.7], [0.0, 9.98, 16.13], [0.0, 7.13, 16.13], [0.0, 8.55, 17.55], [2.02, 8.55, 17.55], [0.0, 7.13, 18.98], [0.0, 9.98, 18.98], [0.0, 5.7, 20.4], [2.02, 5.7, 20.4], [0.0, 9.98, 21.83], [0.0, 7.13, 21.83], [8.06, 8.58, 23.26], [2.02, 8.62, 23.3], [7.99, 7.1, 24.59], [7.99, 9.98, 24.74], [7.98, 5.68, 26.01], [1.92, 5.41, 25.8], [7.96, 4.38, 27.54], [4.03, 0.72, 7.38], [4.04, 0.01, 9.07], [6.05, 11.17, 9.1], [4.03, 4.08, 10.3], [4.03, 1.38, 10.47], [4.03, 2.85, 11.86], [6.05, 2.85, 11.88], [4.03, 1.43, 13.27], [4.03, 4.28, 13.27], [4.03, 0.0, 14.7], [6.05, 0.0, 14.7], [4.03, 4.28, 16.13], [4.03, 1.43, 16.13], [4.03, 2.85, 17.55], [6.05, 2.85, 17.55], [4.03, 1.43, 18.98], [4.03, 4.28, 18.98], [4.03, 0.0, 20.4], [6.05, 0.0, 20.4], [4.03, 4.28, 21.83], [4.03, 1.43, 21.83], [4.03, 2.85, 23.25], [6.05, 2.67, 23.21], [3.9, 1.47, 24.74], [4.22, 4.28, 24.62], [4.16, 0.0, 26.08], [6.16, 0.44, 26.21], [4.5, 9.95, 27.42], [4.03, 6.42, 7.38], [4.04, 5.71, 9.07], [6.05, 5.47, 9.1], [4.03, 9.79, 10.3], [4.03, 7.08, 10.47], [4.03, 8.56, 11.86], [6.05, 8.55, 11.88], [4.03, 7.13, 13.27], [4.03, 9.98, 13.27], [4.03, 5.7, 14.7], [6.05, 5.7, 14.7], [4.03, 9.98, 16.13], [4.03, 7.13, 16.13], [4.03, 8.55, 17.55], [6.05, 8.55, 17.55], [4.03, 7.13, 18.98], [4.03, 9.98, 18.98], [4.03, 5.7, 20.4], [6.05, 5.7, 20.4], [4.03, 9.98, 21.83], [4.03, 7.13, 21.83], [4.05, 8.54, 23.26], [6.06, 8.54, 23.19], [4.0, 7.13, 24.66], [4.24, 10.03, 24.63], [3.92, 5.66, 26.09], [5.97, 5.85, 26.31], [3.55, 7.01, 27.43], [6.88, 10.63, 48.62], [1.11, 9.4, 47.4], [5.46, 9.62, 47.51], [4.12, 0.12, 47.04], [3.87, 8.5, 46.67], [6.84, 10.6, 45.72], [4.37, 0.31, 44.29], [2.98, 7.87, 44.52], [1.75, 9.85, 44.4], [6.97, 10.7, 42.93], [4.28, 8.79, 42.93], [1.6, 9.74, 41.38], [5.63, 9.74, 41.38], [4.28, 0.24, 41.38], [4.28, 8.79, 39.83], [6.97, 10.7, 39.83], [4.28, 0.24, 38.29], [2.94, 7.84, 38.29], [1.6, 9.74, 38.29], [6.97, 10.7, 36.74], [4.28, 8.79, 36.74], [1.6, 9.74, 35.19], [5.63, 9.74, 35.19], [4.28, 0.24, 35.19], [4.28, 8.79, 33.64], [6.97, 10.7, 33.64], [4.19, 0.37, 32.05], [2.98, 7.95, 32.1], [1.44, 9.78, 32.17], [6.56, 11.23, 30.39], [4.28, 9.04, 30.45], [2.11, 9.08, 28.5], [6.02, 9.54, 29.02], [3.89, 1.2, 27.69], [7.77, 10.19, 27.65], [1.5, 6.83, 48.62], [3.8, 5.6, 47.4], [0.08, 5.82, 47.51], [6.8, 7.72, 47.04], [6.56, 4.7, 46.67], [1.47, 6.8, 45.72], [7.05, 7.91, 44.29], [5.67, 4.07, 44.52], [4.44, 6.05, 44.4], [1.6, 6.89, 42.93], [6.97, 4.99, 42.93], [4.28, 5.94, 41.38], [0.25, 5.94, 41.38], [6.97, 7.84, 41.38], [6.97, 4.99, 39.83], [1.6, 6.89, 39.83], [6.97, 7.84, 38.29], [5.63, 4.04, 38.29], [4.28, 5.94, 38.29], [1.6, 6.89, 36.74], [6.97, 4.99, 36.74], [4.28, 5.94, 35.19], [0.25, 5.94, 35.19], [6.97, 7.84, 35.19], [6.97, 4.99, 33.64], [1.6, 6.89, 33.64], [7.04, 7.92, 32.42], [5.6, 3.97, 32.11], [4.36, 6.02, 32.36], [1.73, 7.14, 30.48], [6.91, 4.64, 30.43], [4.37, 5.87, 29.64], [0.25, 5.94, 29.27], [6.75, 7.57, 29.73], [0.34, 7.14, 27.33], [4.19, 3.02, 48.62], [6.49, 1.8, 47.4], [2.77, 2.02, 47.51], [1.43, 3.92, 47.04], [1.18, 0.9, 46.67], [4.15, 3.0, 45.72], [1.68, 4.11, 44.29], [0.29, 0.27, 44.52], [7.13, 2.25, 44.4], [4.28, 3.09, 42.93], [1.6, 1.19, 42.93], [6.97, 2.14, 41.38], [2.94, 2.14, 41.38], [1.6, 4.04, 41.38], [1.6, 1.19, 39.83], [4.28, 3.09, 39.83], [1.6, 4.04, 38.29], [0.25, 0.24, 38.29], [6.97, 2.14, 38.29], [4.28, 3.09, 36.74], [1.6, 1.19, 36.74], [6.97, 2.14, 35.19], [2.94, 2.14, 35.19], [1.6, 4.04, 35.19], [1.6, 1.19, 33.64], [4.28, 3.09, 33.64], [1.54, 3.8, 32.32], [0.22, 0.27, 31.93], [7.06, 2.14, 32.32], [4.29, 2.98, 30.51], [1.74, 1.31, 30.52], [6.36, 2.38, 28.7], [2.49, 2.56, 28.72], [1.86, 4.38, 29.68], [3.94, 4.19, 27.47]], "relaxed_positions_A": [[8.06, 0.72, 7.38], [0.01, 0.01, 9.07], [2.02, 11.17, 9.1], [8.06, 4.08, 10.3], [0.0, 1.38, 10.47], [0.0, 2.85, 11.86], [2.02, 2.85, 11.88], [0.0, 1.43, 13.27], [0.0, 4.28, 13.27], [0.0, 0.0, 14.7], [2.02, 0.0, 14.7], [0.0, 4.28, 16.13], [0.0, 1.43, 16.13], [0.0, 2.85, 17.55], [2.02, 2.85, 17.55], [0.0, 1.43, 18.98], [0.0, 4.28, 18.98], [0.0, 0.0, 20.4], [2.02, 0.0, 20.4], [0.0, 4.28, 21.83], [0.0, 1.43, 21.83], [8.06, 2.84, 23.24], [2.01, 2.96, 23.26], [0.22, 1.4, 24.65], [7.75, 4.21, 24.66], [0.15, 0.06, 26.14], [2.15, 10.98, 26.18], [0.7, 1.44, 27.47], [8.06, 6.42, 7.38], [0.01, 5.71, 9.07], [2.02, 5.47, 9.1], [8.06, 9.79, 10.3], [0.0, 7.08, 10.47], [0.0, 8.56, 11.86], [2.02, 8.55, 11.88], [0.0, 7.13, 13.27], [0.0, 9.98, 13.27], [0.0, 5.7, 14.7], [2.02, 5.7, 14.7], [0.0, 9.98, 16.13], [0.0, 7.13, 16.13], [0.0, 8.55, 17.55], [2.02, 8.55, 17.55], [0.0, 7.13, 18.98], [0.0, 9.98, 18.98], [0.0, 5.7, 20.4], [2.02, 5.7, 20.4], [0.0, 9.98, 21.83], [0.0, 7.13, 21.83], [8.06, 8.58, 23.26], [2.02, 8.62, 23.32], [7.96, 7.1, 24.6], [8.01, 9.98, 24.75], [7.96, 5.67, 26.01], [1.9, 5.43, 25.76], [8.0, 4.38, 27.54], [4.03, 0.72, 7.38], [4.04, 0.01, 9.07], [6.05, 11.17, 9.1], [4.03, 4.08, 10.3], [4.03, 1.38, 10.47], [4.03, 2.85, 11.86], [6.05, 2.85, 11.88], [4.03, 1.43, 13.27], [4.03, 4.28, 13.27], [4.03, 0.0, 14.7], [6.05, 0.0, 14.7], [4.03, 4.28, 16.13], [4.03, 1.43, 16.13], [4.03, 2.85, 17.55], [6.05, 2.85, 17.55], [4.03, 1.43, 18.98], [4.03, 4.28, 18.98], [4.03, 0.0, 20.4], [6.05, 0.0, 20.4], [4.03, 4.28, 21.83], [4.03, 1.43, 21.83], [4.04, 2.85, 23.25], [6.05, 2.66, 23.22], [3.91, 1.46, 24.73], [4.23, 4.27, 24.62], [4.17, 0.0, 26.08], [6.18, 0.46, 26.2], [4.54, 9.96, 27.41], [4.03, 6.42, 7.38], [4.04, 5.71, 9.07], [6.05, 5.47, 9.1], [4.03, 9.79, 10.3], [4.03, 7.08, 10.47], [4.03, 8.56, 11.86], [6.05, 8.55, 11.88], [4.03, 7.13, 13.27], [4.03, 9.98, 13.27], [4.03, 5.7, 14.7], [6.05, 5.7, 14.7], [4.03, 9.98, 16.13], [4.03, 7.13, 16.13], [4.03, 8.55, 17.55], [6.05, 8.55, 17.55], [4.03, 7.13, 18.98], [4.03, 9.98, 18.98], [4.03, 5.7, 20.4], [6.05, 5.7, 20.4], [4.03, 9.98, 21.83], [4.03, 7.13, 21.83], [4.05, 8.55, 23.26], [6.06, 8.55, 23.19], [4.02, 7.11, 24.65], [4.25, 10.03, 24.63], [3.89, 5.65, 26.08], [5.94, 5.8, 26.33], [3.55, 7.01, 27.41], [6.86, 10.62, 48.56], [1.09, 9.39, 47.33], [5.44, 9.61, 47.44], [4.1, 0.11, 46.98], [3.85, 8.49, 46.6], [6.82, 10.59, 45.66], [4.35, 0.3, 44.23], [2.96, 7.86, 44.46], [1.73, 9.84, 44.34], [6.95, 10.68, 42.87], [4.26, 8.78, 42.87], [1.58, 9.73, 41.32], [5.61, 9.73, 41.32], [4.26, 0.23, 41.32], [4.26, 8.78, 39.77], [6.95, 10.68, 39.77], [4.26, 0.23, 38.22], [2.92, 7.83, 38.22], [1.58, 9.73, 38.22], [6.95, 10.68, 36.67], [4.26, 8.78, 36.67], [1.58, 9.73, 35.13], [5.61, 9.73, 35.13], [4.26, 0.23, 35.13], [4.26, 8.78, 33.58], [6.95, 10.68, 33.58], [4.17, 0.37, 32.0], [2.97, 7.94, 32.05], [1.45, 9.8, 32.14], [6.56, 11.23, 30.36], [4.31, 9.03, 30.4], [2.12, 9.09, 28.43], [6.05, 9.5, 29.01], [3.89, 1.2, 27.68], [7.76, 10.21, 27.66], [1.48, 6.81, 48.56], [3.78, 5.59, 47.33], [0.06, 5.81, 47.44], [6.78, 7.71, 46.98], [6.54, 4.69, 46.6], [1.45, 6.79, 45.66], [7.04, 7.9, 44.23], [5.65, 4.06, 44.46], [4.42, 6.04, 44.34], [1.58, 6.88, 42.87], [6.95, 4.98, 42.87], [4.26, 5.93, 41.32], [0.23, 5.93, 41.32], [6.95, 7.83, 41.32], [6.95, 4.98, 39.77], [1.58, 6.88, 39.77], [6.95, 7.83, 38.22], [5.61, 4.03, 38.22], [4.26, 5.93, 38.22], [1.58, 6.88, 36.67], [6.95, 4.98, 36.67], [4.26, 5.93, 35.13], [0.23, 5.93, 35.13], [6.95, 7.83, 35.13], [6.95, 4.98, 33.58], [1.58, 6.88, 33.58], [7.04, 7.92, 32.39], [5.58, 3.96, 32.05], [4.4, 6.04, 32.31], [1.72, 7.22, 30.42], [6.9, 4.58, 30.36], [4.4, 5.86, 29.6], [0.26, 5.92, 29.28], [6.75, 7.52, 29.72], [0.3, 7.12, 27.35], [4.17, 3.01, 48.56], [6.47, 1.78, 47.33], [2.75, 2.01, 47.44], [1.41, 3.91, 46.98], [1.16, 0.89, 46.6], [4.14, 2.99, 45.66], [1.66, 4.1, 44.23], [0.28, 0.26, 44.46], [7.11, 2.24, 44.34], [4.26, 3.08, 42.87], [1.58, 1.18, 42.87], [6.95, 2.13, 41.32], [2.92, 2.13, 41.32], [1.58, 4.03, 41.32], [1.58, 1.18, 39.77], [4.26, 3.08, 39.77], [1.58, 4.03, 38.22], [0.23, 0.23, 38.22], [6.95, 2.13, 38.22], [4.26, 3.08, 36.67], [1.58, 1.18, 36.67], [6.95, 2.13, 35.13], [2.92, 2.13, 35.13], [1.58, 4.03, 35.13], [1.58, 1.18, 33.58], [4.26, 3.08, 33.58], [1.47, 3.77, 32.3], [0.21, 0.26, 31.89], [7.04, 2.13, 32.28], [4.28, 2.95, 30.44], [1.69, 1.35, 30.47], [6.38, 2.33, 28.68], [2.47, 2.59, 28.7], [1.9, 4.45, 29.72], [3.84, 4.18, 27.46]], "largest_force_eV_per_A": 0.069}, "notes_on_the_results": {"warnings": ["ScF₃'s bare levels, and so the dipole, are those of its partly filled plane, and may be far from a real surface's. So may the line-up, where the crystals hardly bond.", "RbHgF₃'s bare levels, and so the dipole, are those of its partly filled plane, and may be far from a real surface's. So may the line-up, where the crystals hardly bond.", "The joined cell has rearranged, moving an atom of F in ScF₃ by 2.9 Å and an atom of F in RbHgF₃ by 1.6 Å, and another search could end elsewhere.", "The crystals have begun to react or mix, and the values include that. These atoms have lost at least half of their shortest bonds to their own crystal, and are bonded to the other: 1 F of RbHgF₃ (from Hg to Sc).", "Alone, the slab of ScF₃ has rearranged, moving an atom of F by 1.5 Å. Its bare levels are that slab's, and the work is measured against it."]}, "run_times": ["structure search with the learned potential PET-MAD and D3 (217 atoms): 574 s on 16 vCPUs (AMD EPYC).", "r²SCAN+rVV10 potentials and edges of a bulk crystal in our DFT code, 2 runs (4 to 5 atoms): 4 to 6 s each on 16 vCPUs (AMD EPYC).", "HSE06 band edges of a bulk crystal in our DFT code, 2 runs (4 to 5 atoms): 5 s each on 16 vCPUs (AMD EPYC).", "r²SCAN+rVV10 relaxation of a slab in our DFT code, 3 runs (105 to 217 atoms): 73 to 571 s each on 16 vCPUs (Intel Xeon).", "r²SCAN+rVV10 single point of a slab in our DFT code, 3 runs (105 to 217 atoms): 128 to 379 s each on 16 vCPUs (Intel Xeon)."]}